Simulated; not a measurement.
{"property": "nucleation of a metal on a surface: a small cluster, flat against heaped", "metal": "Zn", "atoms": 5, "substrate": "graphene", "series": ["Zn clusters on graphene, by the number of atoms", "Clusters of 5 atoms on graphene, by the metal", "Clusters of 5 Zn atoms, by the substrate"], "slab": "It's one free-standing layer. Its cell has 50 atoms.", "method": "Plane-wave PAW DFT, with a dipole correction, a 4×4 k-mesh and 0.05 eV of Gaussian smearing, from which the energies are extrapolated to none. r²SCAN+rVV10 (cutoff 450 eV) chose the structures. PBEsol (420 eV) and rev-vdW-DF2 (420 eV) relaxed those again wherever they give a value, with no wider search. Each of these has its own lattice constant. In the DFT code each final energy had a search for lower electronic states with collinear spins, which doesn't try every magnetic order. There is no spin–orbit, zero-point or thermal term, and no vibrations were calculated. The free atom is in each method's lowest state, which needn't be the real atom's.", "search": "The learned potentials PET-MAD-S v1.6.0 and PET-OMat-S v1.0.0 (with D3) and a third one relaxed 470 random, grown and altered starts, and any that split or came within 4.3 Å of its periodic image was dropped. r²SCAN+rVV10 at 450 eV on a 2×2 k-mesh shifted off Γ began to relax 21 of their low structures, and went on with 9, of which 4 had the full settings. A potential also chose some of the relaxations' steps, but every structure here ends on DFT's own forces (at most 0.06 eV/Å, or 0.08 in the other relaxed methods).", "definitions": "A cluster is heaped if an atom sits on top of others, or stands over 1.2 Å above one and clearly further from the slab, so an upright one counts. Any other is called flat, and can be tilted, puckered or even three-dimensional. Either may be a saddle. One under which a bond of the slab has parted counts apart, as reacted. Reactions, alloying and defects weren't searched for. But for their difference, the energies are of the lower of flat and heaped, and a positive binding is a gain.", "known_errors": "This method missed our own marks against measurements. In r²SCAN+rVV10, dimers' binding on metals had a median error of 47% (0.09 eV; always guessing the measured median gives 34%), too strong in 6 of 14, with the right sign in 10 of 11 changes over 0.1 eV. Lone atoms' binding, nearly all on metals, had a median error of 26% (0.53 eV; always guessing the measured median gives 15%), too strong in 21 of 26, with the right sign in 48 of 62 changes over 0.1 eV. Whether the flat cluster of six is the lower gave the observed wetting in 50 of 59 pairs, and wrongly said 'wets' in 9 and 'does not wet' in 0, while guessing that metals alone are wetted gets 50. No nitride, silica or passivated face was among these. A search of twice the effort from another seed, on 25 random pairs of this sort, ended over 0.1 eV lower for 8 of 129 structures and as much higher for 1 (by at most 1.2 eV, or 11% of that one's binding against free atoms). It found 6 forms that the first hadn't, and missed 3. With a denser mesh (and a metal one layer thicker) or a wider sheet, the binding per atom of 12 clusters of four against free atoms moved by at most 0.09 eV (2%). Heaped less flat moved by at most 0.11 eV (10% of its mean size), but for one case whose new search missed the lowest heap, by 2.0 eV.", "doubts": ["Some of these results are doubtful; see the notes after them."], "energies_eV": {"heaped less flat, for the whole cluster (positive if flat is lower)": {"r²SCAN+rVV10": -0.41, "PBEsol": -0.55, "rev-vdW-DF2": -0.29}, "binding per atom, against lone adatoms": {"r²SCAN+rVV10": 0.32, "PBEsol": 0.36, "rev-vdW-DF2": 0.14}, "binding of the last atom, against a lone adatom": {"r²SCAN+rVV10": 0.32, "PBEsol": 0.32, "rev-vdW-DF2": 0.14}, "energy per atom over the bulk metal": {"r²SCAN+rVV10": 1.22, "PBEsol": 1.17, "rev-vdW-DF2": 0.84}, "binding per atom, against free atoms": {"r²SCAN+rVV10": 0.47, "PBEsol": 0.41, "rev-vdW-DF2": 0.27}, "binding against two clusters, of 3 and 2 atoms": {"r²SCAN+rVV10": 1.0, "PBEsol": 1.1, "rev-vdW-DF2": 0.48}}, "agreement_on_the_sign": {"heaped less flat, for the whole cluster (positive if flat is lower)": "all 3 methods agree", "binding per atom, against lone adatoms": "all 3 methods agree"}, "structures_in_r²SCAN+rVV10": {"surface_cell_ang": [[12.27, 0.0], [6.14, 10.63]], "flat": {"shape": "planar", "raised_atoms": 0, "distances_between_neighbours_ang": [2.59, 2.59, 2.59, 2.59, 2.6], "each_atom's_nearest_in_the_slab_ang": ["C 3.47", "C 3.34", "C 3.32", "C 3.36", "C 3.41"], "heights_over_the_clean_slab's_highest_atom_but_H_ang": [3.22, 3.25, 3.24, 3.22, 3.23], "largest_move_of_a_slab_atom_but_H_ang": 0.01, "bader_charge_e": 0.09, "atoms'_Hirshfeld_moments_muB": [0.0, 0.0, 0.0, 0.0, 0.0], "moment_of_the_cell_muB": 0.0, "work_function_eV": 4.36, "binding_within_the_cluster_lifted_off_and_frozen_eV": 1.11, "binding_of_that_frozen_cluster_to_the_slab_eV": 0.81, "distance_to_its_periodic_image_ang": 8.0, "atoms_from_its_middle_ang": ["Zn -2.19 -0.02 -0.01", "Zn 1.73 1.29 0.02", "Zn 1.83 -1.30 0.00", "Zn -0.63 -2.10 -0.01", "Zn -0.73 2.12 0.00"], "nearest_slab_atoms_ang": ["C 2.54 -1.46 -3.24", "C 1.31 -0.75 -3.24", "C 1.31 0.67 -3.23", "C 2.54 1.38 -3.24", "C 0.08 -1.46 -3.24", "C 0.08 -2.88 -3.24", "C 0.08 2.80 -3.24", "C 0.08 1.38 -3.24", "C -1.15 0.67 -3.24", "C -1.15 -0.75 -3.24", "C -2.37 1.38 -3.24", "C -1.15 3.50 -3.24", "C -2.37 -1.46 -3.24", "C -1.15 -3.58 -3.24", "C -3.60 0.67 -3.24", "C -3.60 -0.75 -3.24", "C 2.54 2.80 -3.23", "C 2.54 -2.87 -3.24", "C -2.37 2.80 -3.24", "C -2.37 -2.87 -3.24", "C 3.77 -0.75 -3.24"]}, "heaped": {"shape": "three-dimensional", "raised_atoms": 1, "distances_between_neighbours_ang": [2.56, 2.58, 2.58, 2.58, 2.58, 2.58, 2.61], "each_atom's_nearest_in_the_slab_ang": ["C 3.52", "C 3.42", "C 3.66", "C 3.57", "C 5.58"], "heights_over_the_clean_slab's_highest_atom_but_H_ang": [3.39, 3.18, 3.51, 3.38, 5.53], "largest_move_of_a_slab_atom_but_H_ang": 0.04, "bader_charge_e": 0.07, "atoms'_Hirshfeld_moments_muB": [0.0, 0.0, 0.0, 0.0, 0.0], "moment_of_the_cell_muB": 0.0, "work_function_eV": 4.6, "binding_within_the_cluster_lifted_off_and_frozen_eV": 1.75, "binding_of_that_frozen_cluster_to_the_slab_eV": 0.58, "distance_to_its_periodic_image_ang": 7.3, "atoms_from_its_middle_ang": ["Zn -1.98 0.30 -0.41", "Zn 2.18 -2.46 -0.62", "Zn 0.46 -0.52 -0.29", "Zn -0.07 2.00 -0.42", "Zn -0.60 0.68 1.73"], "nearest_slab_atoms_ang": ["C 3.29 -3.06 -3.80", "C 2.07 -3.77 -3.80", "C 3.29 -1.64 -3.80", "C 0.84 -3.06 -3.80", "C -2.84 0.48 -3.81", "C 2.07 -0.93 -3.81", "C -1.62 1.19 -3.83", "C 0.84 -1.64 -3.81", "C 0.84 2.61 -3.81", "C 0.84 1.19 -3.83", "C -0.39 3.32 -3.81", "C -0.39 -0.93 -3.82", "C -2.84 -0.94 -3.81", "C -0.39 0.48 -3.84", "C -1.62 2.61 -3.82"]}}, "lone_adatom": {"binding_against_the_free_atom_eV": {"r²SCAN+rVV10": 0.15, "PBEsol": 0.05, "rev-vdW-DF2": 0.13}, "in_r²SCAN+rVV10": {"each_atom's_nearest_in_the_slab_ang": ["C 3.57"], "heights_over_the_clean_slab's_highest_atom_but_H_ang": [3.26], "largest_move_of_a_slab_atom_but_H_ang": 0.01, "bader_charge_e": 0.02, "atoms'_Hirshfeld_moments_muB": [0.0], "moment_of_the_cell_muB": 0.0, "work_function_eV": 4.38}}, "free_atom's_unpaired_electrons": {"r²SCAN+rVV10": 0.0, "PBEsol": 0.0, "rev-vdW-DF2": 0.0}, "bulk_metal_cohesive_energy_eV": {"r²SCAN+rVV10": 1.69, "PBEsol": 1.58, "rev-vdW-DF2": 1.1}, "clean_slab_in_r²SCAN+rVV10": {"work_function_eV": 4.27}, "other_runs": "Those of the lone adatom, the clean slab and the other references are in this pair's record of two atoms, and each smaller cluster's in its own.", "notes_on_the_results": {"doubts": ["With 5 Zn a learned potential gave a lower structure that came too near its periodic image, such as an endless chain, so a larger cell may hold a lower and longer shape."]}, "run_times": ["relaxations with a learned potential, and not DFT, 5 runs (55 atoms): 1 to 21 s each on one shared H100.", "search for a cluster's structures on the learned potential PET-MAD-S v1.6.0 (55 atoms): 247 s on 8 vCPUs (AMD EPYC).", "search for a cluster's structures on the learned potential PET-OMat-S v1.0.0 (55 atoms): 228 s on 8 vCPUs (AMD EPYC).", "r²SCAN+rVV10 points of a first look at a cluster, in the DFT code, 8 runs (55 atoms): 9 to 12 s each on one H100.", "r²SCAN+rVV10 points of a first look at a cluster (first steps chosen on PET-MAD-S v1.6.0, corrected to them), in the DFT code, 6 runs (55 atoms): 17 to 46 s each on one H100.", "r²SCAN+rVV10 points of a first look at a cluster (first steps chosen on PET-OMat-S v1.0.0, corrected to them), in the DFT code, 7 runs (55 atoms): 15 to 36 s each on one H100.", "r²SCAN+rVV10 points that relax a cluster (first steps chosen on PET-OMat-S v1.0.0, corrected to them), in the DFT code, 2 runs (55 atoms): 23 to 24 s each on one H100.", "r²SCAN+rVV10 points that relax a cluster, in the DFT code, 7 runs (55 atoms): 9 to 17 s each on one H100.", "r²SCAN+rVV10 points that relax a cluster, with the search for lower states (first steps chosen on PET-OMat-S v1.0.0, corrected to them), in the DFT code (55 atoms): 22 s on one H100.", "r²SCAN+rVV10 points that relax a cluster, with the search for lower states, in the DFT code, 3 runs (55 atoms): 16 to 31 s each on one H100.", "PBEsol points that relax a cluster, with the search for lower states (first steps chosen on PET-OMat-S v1.0.0, corrected to them), in the DFT code (55 atoms): 17 s on one H100.", "rev-vdW-DF2 points that relax a cluster, with the search for lower states (first steps chosen on PET-OMat-S v1.0.0, corrected to them), in the DFT code (55 atoms): 35 s on one H100.", "r²SCAN+rVV10 single points of a cluster lifted off its slab, with the search for lower states, in the DFT code, 2 runs (5 atoms): 9 to 15 s each on one H100.", "PBEsol points that relax a cluster, with the search for lower states, in the DFT code (55 atoms): 12 s on one H100.", "rev-vdW-DF2 points that relax a cluster, with the search for lower states, in the DFT code (55 atoms): 18 s on one H100."]}